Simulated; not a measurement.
{"material": "Fm-3m TaC(100) on P6₃mc Al₄SiC₄(10-10)", "family": "metals on semiconductors and insulators", "design": {"substrate": "Al4SiC4", "film": "TaC", "fit": 1}, "method": "One abrupt interface between two stoichiometric slabs in vacuum, at 0 K, with the film strained to the substrate. Indices are on the axes of each space group's standard setting. Each crystal was relaxed beforehand in r²SCAN+rVV10 in VASP. The learned potential PET-MAD ranked its faces and endings, and with D3 chose the arrangement, and but for magnetic metals and some other magnets set the film's thinning and inner displacements and each slab's far face, which DFT holds as they are. r²SCAN+rVV10 in our DFT code (PAW, 480 eV, dipole correction) relaxed up to 6 Å on each side of the interface, and the same atoms of each slab alone, for up to three pairs of endings. The values are those of the pair with the highest work of separation less the cost of its two cuts, which is the potential's less what the bare slabs gain in DFT. Band edges are those of the unstrained bulk crystals in HSE06, plus any spin–orbit shift from r²SCAN in VASP, lined up by the atoms' potentials in each slab's middle, and followed to the interface along any field there.", "check_against_measurements": {"summary": "The barriers were compared with published measurements on 249 pairs, whatever face was measured and with a pair's two barriers related by its measured gap, and were 0.45 eV off for electrons and 0.53 for holes (root mean square), with the largest misses on wide gaps. Their differences between two substrates under one metal beat predicting none, though for electrons only narrowly without the gaps of over 5 eV, but those between two metals on one substrate didn't: they were 0.44 eV off against 0.38, though 70% of those measured at 0.2 eV or more had the right sign. The works were compared with those of 62 pairs, mostly from liquid drops on ceramics or glass and then raised by 28% (the median by which the solid metals' calculated surface energies exceed their liquids' measured surface tensions), and were 0.76 J/m² too high on average, most of all on nitrides, SiC and diamond, and their differences were worse than predicting none (1.04 against 0.54 J/m²). The dipole is unchecked. Where two metals' barriers were calculated to differ by 0.65 eV or more, the measured difference was typically a third of that, so a ranking of metals is the calculation's, and may not hold in real contacts. The 25 electron barriers that were calculated at 0.6 eV or less, with 1.5 eV or more for holes, were 0.5 eV too low on average. About a fifth of the library was added after this comparison: most of its magnets, ordered alloys and semimetals, every crystal of over 24 atoms, and those with Pr, Nd or a noble gas. Eleven electron barriers with those metals, seven of them Cr's, were then 0.77 eV off, or 0.43 without Cr on BN, which was 2.2 eV too low. Three more were stopped unfinished.", "properties": {"electron barrier": {"bar": "missed, with an error in a change of substrate of 0.63 eV, against a bar of 0.40 and 1.31 for predicting no change", "least_change_taken_as_resolved": "0.65 eV"}, "hole barrier": {"bar": "missed, with an error in a change of substrate of 0.80 eV, against a bar of 0.40 and 1.71 for predicting no change", "least_change_taken_as_resolved": "0.8 eV"}}, "failed": {"a barrier's change between two metals on one substrate": "an error of 0.44 eV, against a bar of 0.40 and 0.38 for predicting no change", "work of separation": "an error in a change of 1.04 J/m², against a bar of 0.45 and 0.54 for predicting no change"}}, "warnings": ["Nothing tests how far the two crystals would react in time, or whether this interface could be grown. Other faces, endings or oxygen contents can give very different values."], "caution": "Some of these results are doubtful; see the notes after them.", "substrate": {"formula": "Al4SiC4", "space_group": "P6_3mc", "lattice_lengths_A": [3.27, 3.27, 21.644], "face": "(10-10)", "cells_in_the_ending": 1, "outer_planes_before_relaxing": "Al₃C₂, Al₂Si₂C₄ at 0.9 Å, Al₃C₂ at 1.9 Å, Al₃C₂ at 2.8 Å", "on_the_relaxed_bare_face": "each element's outermost atom lies at a depth of 0.0 Å for C, 0.0 Å for Al and 1.1 Å for Si", "hse06_gap_eV": 1.93, "r2scan_rvv10_gap_without_spin_orbit_coupling_eV": 1.44, "spin_orbit_coupling_included": false, "bare_ionisation_energy_eV": 5.06, "bare_electron_affinity_eV": 3.13}, "film": {"formula": "TaC", "space_group": "Fm-3m", "lattice_lengths_A": [4.455, 4.455, 4.455], "face": "(100)", "cells_in_the_ending": 1, "outer_planes_before_relaxing": "TaC, TaC at 2.2 Å", "on_the_relaxed_bare_face": "each element's outermost atom lies at a depth of 0.0 Å for C and 0.2 Å for Ta", "note": "The lattice lengths are the unstrained crystal's, and the bare levels the strained film's.", "bare_work_function_eV": 3.71}, "fit": "7 cells of TaC(100) on 1 of Al₄SiC₄(10-10), with [011] along [1-210], in 70.8 Å² and 228 atoms; the film is strained by +3.8% and −1.9% in the plane and −0.1% along its normal", "values": {"electron_barrier_eV": 0.7, "hole_barrier_eV": 1.24, "work_of_separation_J_per_m2": 1.99, "shortest_distance_across_A": 1.53, "interface_dipole_eV": -0.12}, "standard_errors": {}, "definitions": {"electron_barrier_eV": "The substrate's conduction edge less the Fermi level.", "hole_barrier_eV": "The Fermi level less the substrate's valence edge.", "work_of_separation_J_per_m2": "The energy to part the interface into two relaxed slabs, with the film still strained.", "shortest_distance_across_A": "The shortest distance between an atom of the substrate and one of the film.", "interface_dipole_eV": "How far joining raises the film's levels against the substrate's, from where a common vacuum level puts them."}, "search": ["the learned potential PET-MAD, with D3's dispersion, relaxed 32 placings, and has a work of separation of 1.98 J/m² for this one", "Al₄SiC₄ ends, before relaxing and in one cell of its face, in Al₃C₂, Al₂Si₂C₄ at 0.9 Å, Al₃C₂ at 1.9 Å, Al₃C₂ at 2.8 Å", "TaC ends, before relaxing and in one cell of its face, in TaC, TaC at 2.2 Å"], "other_endings": [], "bonding": "shortest distance across 1.53 Å (C–C, the film's atom first); contacts within 1.17 times their covalent radii and 0.7 Å of both atoms' shortest: C–C 1.4 per nm² at 1.53 Å, C–Al 4.2 per nm² at 1.99–2.04 Å, Ta–C 1.4 per nm² at 2.33 Å, Ta–Al 4.2 per nm² at 2.74–3.30 Å, Ta–Si 1.4 per nm² at 2.90 Å", "structure": {"cell_A": [[3.27, 0.0, 0.0], [0.0, 21.644, 0.0], [0.0, 0.0, 48.0]], "symbols": "Al Al Al C C Al Al Si Si C C C C Al Al Al C C Al Al Al C C Al Al Si Si C C C C Al Al Al C C Al Al Al C C Al Al Si Si C C C C Al Al Al C C Al Al Al C C Al Al Si Si C C C C Al Al Al C C Al Al Al C C Al Al Si Si C C C C Al Al Al C C Al Al Al C C Al Al Si Si C C C C Al Al Al C C Al Al Al C C Al Al Si Si C C C C Al Al Al C C Al Al Al C C Al Al Si Si C C C C Al Al Al C C Ta C Ta C Ta C Ta C Ta C Ta C Ta C Ta C Ta C Ta C Ta C Ta C Ta C Ta C Ta C Ta C Ta C Ta C Ta C Ta C Ta C Ta C Ta C Ta C Ta C Ta C Ta C Ta C Ta C Ta C Ta C Ta C Ta C Ta C Ta C Ta C Ta C Ta C Ta C Ta C Ta C Ta C", "substrate_atoms": 144, "positions_from_the_learned_potential_A": [[3.27, 9.3, 6.61], [3.26, 4.3, 7.03], [3.27, 13.11, 6.88], [3.27, 6.15, 7.08], [3.27, 11.26, 6.58], [1.63, 21.41, 7.51], [1.63, 11.01, 7.58], [1.63, 17.73, 7.96], [1.63, 6.82, 7.66], [1.64, 19.44, 7.54], [1.63, 8.72, 7.42], [1.63, 14.05, 7.76], [1.63, 3.31, 7.77], [3.27, 19.76, 8.53], [3.27, 15.06, 8.57], [3.27, 2.26, 8.5], [3.27, 17.05, 8.65], [3.27, 0.3, 8.32], [1.63, 9.03, 9.41], [1.64, 4.34, 9.55], [1.64, 13.1, 9.58], [1.64, 6.32, 9.63], [1.63, 11.21, 9.5], [3.27, 0.04, 10.35], [3.27, 10.83, 10.45], [3.27, 17.68, 10.56], [3.27, 6.87, 10.49], [3.27, 19.52, 10.44], [3.27, 8.74, 10.41], [3.27, 14.15, 10.51], [3.27, 3.29, 10.49], [1.63, 19.9, 11.4], [1.63, 15.11, 11.42], [1.63, 2.33, 11.38], [1.63, 17.08, 11.43], [1.63, 0.39, 11.32], [0.0, 9.04, 12.34], [0.0, 4.31, 12.34], [0.0, 13.14, 12.34], [0.0, 6.26, 12.34], [0.0, 11.23, 12.34], [1.64, 0.05, 13.28], [1.64, 10.88, 13.28], [1.64, 17.68, 13.28], [1.64, 6.86, 13.28], [1.64, 19.54, 13.28], [1.64, 8.71, 13.28], [1.64, 14.15, 13.28], [1.64, 3.33, 13.28], [0.0, 19.86, 14.23], [0.0, 15.13, 14.23], [0.0, 2.32, 14.23], [0.0, 17.09, 14.23], [0.0, 0.41, 14.23], [1.64, 9.04, 15.17], [1.64, 4.31, 15.17], [1.64, 13.14, 15.17], [1.64, 6.26, 15.17], [1.64, 11.23, 15.17], [0.0, 0.05, 16.12], [0.0, 10.88, 16.12], [0.0, 17.68, 16.12], [0.0, 6.86, 16.12], [0.0, 19.54, 16.12], [0.0, 8.71, 16.12], [0.0, 14.15, 16.12], [0.0, 3.33, 16.12], [1.63, 19.86, 17.06], [1.63, 15.13, 17.06], [1.63, 2.32, 17.06], [1.63, 17.09, 17.06], [1.63, 0.41, 17.06], [0.0, 9.04, 18.0], [0.0, 4.31, 18.0], [0.0, 13.14, 18.0], [0.0, 6.26, 18.0], [0.0, 11.23, 18.0], [1.63, 0.05, 18.95], [1.63, 10.88, 18.95], [1.63, 17.68, 18.95], [1.63, 6.86, 18.95], [1.63, 19.54, 18.95], [1.63, 8.71, 18.95], [1.63, 14.15, 18.95], [1.63, 3.33, 18.95], [3.27, 19.86, 19.89], [3.27, 15.13, 19.89], [3.27, 2.32, 19.89], [3.27, 17.09, 19.89], [3.27, 0.41, 19.89], [1.64, 9.04, 20.84], [1.64, 4.31, 20.84], [1.64, 13.14, 20.84], [1.64, 6.26, 20.84], [1.64, 11.23, 20.84], [0.0, 0.05, 21.78], [0.0, 10.88, 21.78], [0.0, 17.68, 21.78], [0.0, 6.86, 21.78], [0.0, 19.54, 21.78], [0.0, 8.71, 21.78], [0.0, 14.15, 21.78], [0.0, 3.33, 21.78], [1.63, 19.86, 22.72], [1.63, 15.13, 22.72], [1.63, 2.32, 22.72], [1.63, 17.09, 22.72], [1.63, 0.41, 22.72], [0.0, 9.08, 23.69], [0.0, 4.3, 23.61], [0.0, 13.11, 23.68], [0.0, 6.27, 23.64], [3.27, 11.19, 23.75], [1.64, 0.06, 24.64], [1.64, 10.85, 24.76], [1.63, 17.69, 24.48], [1.64, 6.87, 24.55], [1.64, 19.56, 24.67], [1.64, 8.71, 24.69], [1.64, 14.09, 24.59], [1.64, 3.31, 24.52], [0.0, 19.94, 25.64], [0.0, 15.06, 25.49], [0.0, 2.32, 25.51], [0.0, 17.06, 25.25], [0.0, 0.4, 25.68], [1.64, 8.88, 26.64], [1.64, 4.33, 26.33], [1.64, 13.06, 26.72], [1.64, 6.27, 26.39], [1.64, 11.1, 26.75], [0.0, 0.06, 27.6], [0.0, 10.63, 27.72], [0.0, 17.54, 27.0], [0.0, 6.75, 27.31], [0.01, 19.64, 27.64], [0.0, 8.53, 27.69], [0.0, 14.2, 27.41], [0.0, 3.4, 27.22], [1.64, 18.95, 28.39], [1.64, 15.22, 28.19], [1.64, 2.77, 28.29], [1.64, 17.1, 27.75], [1.64, 0.77, 28.72], [1.64, 9.39, 41.2], [0.01, 7.84, 41.42], [0.0, 10.93, 39.07], [1.64, 9.39, 39.15], [1.64, 9.39, 36.91], [0.0, 10.93, 36.91], [0.0, 10.91, 34.7], [1.64, 9.37, 34.7], [1.64, 9.31, 32.49], [0.01, 10.91, 32.52], [0.01, 10.95, 30.48], [1.64, 9.44, 30.19], [1.64, 6.3, 41.2], [0.01, 4.75, 41.42], [0.0, 7.84, 39.07], [1.64, 6.29, 39.15], [1.64, 6.29, 36.91], [0.0, 7.84, 36.91], [0.0, 7.82, 34.67], [1.64, 6.3, 34.65], [1.64, 6.38, 32.41], [0.01, 7.85, 32.37], [0.0, 7.91, 29.96], [1.64, 6.35, 30.08], [1.64, 3.21, 41.2], [0.01, 1.66, 41.42], [0.0, 4.75, 39.07], [1.64, 3.2, 39.15], [1.64, 3.2, 36.91], [0.0, 4.75, 36.91], [0.0, 4.77, 34.63], [1.64, 3.23, 34.69], [1.64, 3.21, 32.46], [0.0, 4.78, 32.37], [0.01, 4.86, 30.28], [1.64, 3.23, 30.21], [1.64, 0.11, 41.2], [0.01, 20.21, 41.42], [0.0, 1.66, 39.07], [1.64, 0.11, 39.15], [1.64, 0.11, 36.91], [0.0, 1.66, 36.91], [0.01, 1.7, 34.68], [1.64, 0.13, 34.67], [1.64, 0.15, 32.42], [0.0, 1.68, 32.45], [0.0, 1.56, 30.33], [1.64, 21.63, 30.04], [1.64, 18.67, 41.2], [0.01, 17.12, 41.42], [0.0, 20.21, 39.07], [1.64, 18.66, 39.15], [1.64, 18.66, 36.91], [0.0, 20.21, 36.91], [0.0, 20.21, 34.71], [1.64, 18.66, 34.75], [1.64, 18.66, 32.58], [0.0, 20.22, 32.53], [0.01, 20.1, 30.47], [1.64, 18.59, 30.35], [1.64, 15.57, 41.2], [0.01, 14.03, 41.42], [0.0, 17.12, 39.07], [1.64, 15.57, 39.15], [1.64, 15.57, 36.91], [0.0, 17.12, 36.91], [0.01, 17.11, 34.71], [1.64, 15.56, 34.72], [1.64, 15.5, 32.53], [0.01, 17.08, 32.52], [0.01, 17.03, 30.48], [1.64, 15.48, 30.23], [1.64, 12.48, 41.2], [0.01, 10.93, 41.42], [0.0, 14.02, 39.07], [1.64, 12.48, 39.15], [1.64, 12.48, 36.91], [0.0, 14.02, 36.91], [0.0, 14.01, 34.69], [1.64, 12.46, 34.73], [1.64, 12.47, 32.56], [0.01, 13.99, 32.48], [0.01, 13.91, 30.39], [1.64, 12.44, 30.23]], "relaxed_positions_A": [[3.27, 9.3, 6.61], [3.26, 4.3, 7.03], [3.27, 13.11, 6.88], [3.27, 6.15, 7.08], [3.27, 11.26, 6.58], [1.63, 21.41, 7.51], [1.63, 11.01, 7.58], [1.63, 17.73, 7.96], [1.63, 6.82, 7.66], [1.64, 19.44, 7.54], [1.63, 8.72, 7.42], [1.63, 14.05, 7.76], [1.63, 3.31, 7.77], [3.27, 19.76, 8.53], [3.27, 15.06, 8.57], [3.27, 2.26, 8.5], [3.27, 17.05, 8.65], [3.27, 0.3, 8.32], [1.63, 9.03, 9.41], [1.64, 4.34, 9.55], [1.64, 13.1, 9.58], [1.64, 6.32, 9.63], [1.63, 11.21, 9.5], [3.27, 0.04, 10.35], [3.27, 10.83, 10.45], [3.27, 17.68, 10.56], [3.27, 6.87, 10.49], [3.27, 19.52, 10.44], [3.27, 8.74, 10.41], [3.27, 14.15, 10.51], [3.27, 3.29, 10.49], [1.63, 19.9, 11.4], [1.63, 15.11, 11.42], [1.63, 2.33, 11.38], [1.63, 17.08, 11.43], [1.63, 0.39, 11.32], [0.0, 9.04, 12.34], [0.0, 4.31, 12.34], [0.0, 13.14, 12.34], [0.0, 6.26, 12.34], [0.0, 11.23, 12.34], [1.64, 0.05, 13.28], [1.64, 10.88, 13.28], [1.64, 17.68, 13.28], [1.64, 6.86, 13.28], [1.64, 19.54, 13.28], [1.64, 8.71, 13.28], [1.64, 14.15, 13.28], [1.64, 3.33, 13.28], [0.0, 19.86, 14.23], [0.0, 15.13, 14.23], [0.0, 2.32, 14.23], [0.0, 17.09, 14.23], [0.0, 0.41, 14.23], [1.64, 9.04, 15.17], [1.64, 4.31, 15.17], [1.64, 13.14, 15.17], [1.64, 6.26, 15.17], [1.64, 11.23, 15.17], [0.0, 0.05, 16.12], [0.0, 10.88, 16.12], [0.0, 17.68, 16.12], [0.0, 6.86, 16.12], [0.0, 19.54, 16.12], [0.0, 8.71, 16.12], [0.0, 14.15, 16.12], [0.0, 3.33, 16.12], [1.63, 19.86, 17.06], [1.63, 15.13, 17.06], [1.63, 2.32, 17.06], [1.63, 17.09, 17.06], [1.63, 0.41, 17.06], [0.0, 9.04, 18.0], [0.0, 4.31, 18.0], [0.0, 13.14, 18.0], [0.0, 6.26, 18.0], [0.0, 11.23, 18.0], [1.63, 0.05, 18.95], [1.63, 10.88, 18.95], [1.63, 17.68, 18.95], [1.63, 6.86, 18.95], [1.63, 19.54, 18.95], [1.63, 8.71, 18.95], [1.63, 14.15, 18.95], [1.63, 3.33, 18.95], [3.27, 19.86, 19.89], [3.27, 15.13, 19.89], [3.27, 2.32, 19.89], [3.27, 17.09, 19.89], [3.27, 0.41, 19.89], [1.64, 9.04, 20.84], [1.64, 4.31, 20.84], [1.64, 13.14, 20.84], [1.64, 6.26, 20.84], [1.64, 11.23, 20.84], [0.0, 0.05, 21.78], [0.0, 10.88, 21.78], [0.0, 17.68, 21.78], [0.0, 6.86, 21.78], [0.0, 19.54, 21.78], [0.0, 8.71, 21.78], [0.0, 14.15, 21.78], [0.0, 3.33, 21.78], [1.63, 19.86, 22.72], [1.63, 15.13, 22.72], [1.63, 2.32, 22.72], [1.63, 17.09, 22.72], [1.63, 0.41, 22.72], [0.0, 9.08, 23.71], [0.0, 4.29, 23.62], [-0.0, 13.12, 23.69], [0.0, 6.27, 23.64], [3.27, 11.2, 23.74], [1.64, 0.06, 24.65], [1.64, 10.86, 24.76], [1.63, 17.69, 24.49], [1.64, 6.88, 24.56], [1.64, 19.56, 24.67], [1.64, 8.72, 24.71], [1.64, 14.11, 24.59], [1.64, 3.31, 24.52], [0.0, 19.93, 25.65], [0.0, 15.06, 25.51], [0.0, 2.32, 25.53], [-0.0, 17.07, 25.27], [0.0, 0.4, 25.68], [1.64, 8.94, 26.67], [1.64, 4.31, 26.35], [1.64, 13.07, 26.74], [1.64, 6.25, 26.4], [1.64, 11.11, 26.74], [0.0, 0.04, 27.62], [0.0, 10.69, 27.74], [-0.0, 17.53, 27.03], [0.0, 6.78, 27.27], [0.0, 19.61, 27.64], [0.0, 8.54, 27.72], [0.0, 14.2, 27.4], [0.0, 3.39, 27.23], [1.64, 18.95, 28.41], [1.64, 15.21, 28.23], [1.64, 2.74, 28.31], [1.63, 17.08, 27.77], [1.64, 0.73, 28.73], [1.64, 9.35, 41.24], [0.01, 7.81, 41.46], [0.0, 10.9, 39.11], [1.64, 9.35, 39.19], [1.64, 9.35, 36.95], [0.0, 10.9, 36.95], [0.0, 10.87, 34.73], [1.64, 9.34, 34.74], [1.64, 9.29, 32.52], [0.0, 10.88, 32.54], [0.0, 10.9, 30.48], [1.64, 9.39, 30.26], [1.64, 6.26, 41.24], [0.01, 4.71, 41.46], [0.0, 7.8, 39.11], [1.64, 6.26, 39.19], [1.64, 6.26, 36.95], [0.0, 7.8, 36.95], [0.0, 7.81, 34.72], [1.64, 6.27, 34.71], [1.64, 6.35, 32.47], [0.0, 7.81, 32.43], [0.0, 7.88, 29.96], [1.64, 6.31, 30.14], [1.64, 3.17, 41.24], [0.01, 1.62, 41.46], [0.0, 4.71, 39.11], [1.64, 3.17, 39.19], [1.64, 3.17, 36.95], [0.0, 4.71, 36.95], [0.0, 4.73, 34.65], [1.64, 3.17, 34.73], [1.64, 3.19, 32.49], [0.0, 4.76, 32.44], [0.0, 4.82, 30.36], [1.64, 3.21, 30.25], [1.64, 0.08, 41.24], [0.01, 20.17, 41.46], [0.0, 1.62, 39.11], [1.64, 0.07, 39.19], [1.64, 0.07, 36.95], [0.0, 1.62, 36.95], [0.0, 1.65, 34.7], [1.64, 0.09, 34.72], [1.64, 0.09, 32.51], [0.0, 1.64, 32.49], [0.0, 1.58, 30.37], [1.64, 21.63, 30.07], [1.64, 18.63, 41.24], [0.01, 17.08, 41.46], [0.0, 20.17, 39.11], [1.64, 18.63, 39.19], [1.64, 18.63, 36.95], [0.0, 20.17, 36.95], [0.0, 20.18, 34.71], [1.64, 18.62, 34.78], [1.64, 18.63, 32.57], [0.0, 20.17, 32.58], [0.0, 20.08, 30.51], [1.64, 18.57, 30.37], [1.64, 15.54, 41.24], [0.01, 13.99, 41.46], [0.0, 17.08, 39.11], [1.64, 15.53, 39.19], [1.64, 15.53, 36.95], [0.0, 17.08, 36.95], [0.0, 17.06, 34.71], [1.64, 15.52, 34.76], [1.64, 15.48, 32.54], [0.0, 17.06, 32.54], [0.0, 17.01, 30.49], [1.64, 15.46, 30.26], [1.64, 12.45, 41.24], [0.01, 10.9, 41.46], [0.0, 13.99, 39.11], [1.64, 12.44, 39.19], [1.64, 12.44, 36.95], [0.0, 13.99, 36.95], [0.0, 13.98, 34.71], [1.64, 12.43, 34.77], [1.64, 12.43, 32.58], [0.0, 13.96, 32.52], [0.0, 13.88, 30.42], [1.64, 12.41, 30.27]], "largest_force_eV_per_A": 0.045}, "notes_on_the_results": {"known_limit": "Against measurements of liquid metals on crystals with a gap, this method's works of separation did worse than predicting no change. They are those of ideal, clean faces, and can be many times the measured ones, above all on diamond, SiC and nitrides. ", "warnings": ["Alone, the slab of Al₄SiC₄ has states deep in its gap, as a face that isn't fully reconstructed does. Its bare levels, the dipole and the work may therefore be far from a real surface's, and so may the line-up where the crystals hardly bond."]}, "run_times": ["structure search with the learned potential PET-MAD and D3 (228 atoms): 562 s on 16 vCPUs (AMD EPYC).", "r²SCAN+rVV10 potentials and edges of a bulk crystal in our DFT code (18 atoms): 5 s on 16 vCPUs (AMD EPYC).", "HSE06 band edges of a bulk crystal in our DFT code (18 atoms): 8 s on 16 vCPUs (AMD EPYC).", "r²SCAN+rVV10 relaxation of a slab in our DFT code, 3 runs (84 to 228 atoms): 107 to 1,371 s each on 16 vCPUs (AMD EPYC, Intel Xeon).", "r²SCAN+rVV10 single point of a slab in our DFT code, 3 runs (84 to 228 atoms): 55 to 622 s each on 16 vCPUs (AMD EPYC, Intel Xeon)."]}